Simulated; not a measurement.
{"formula": "Gd9Bi5O5", "space_group": "P4/n", "property": "Bader charges", "method": {"name": "r²SCAN, with Bader's analysis of the density", "program": "our DFT code", "known_error": "In our tests on over 100 crystals, our DFT code's and VASP's mean charges of an element differed by 0.01 e in the median, and by about 0.3 e at most, in perchlorates, where our DFT code's match a calculation with all the electrons."}, "notes": ["Sites are numbered by element in the order of the structure's list, and are given only where an element's atoms differ by 0.05 e or more.", "A Bader charge is not an oxidation state: in a salt it's usually smaller, and in an alloy it also counts how the atoms share the space.", "Our own script averages the atoms' charges, and gives any maximum of the density on a bond between two like atoms of a non-metal or metalloid to those atoms.", "Electrons between the atoms, as in an electride, count as an atom's unless the density has a maximum there.", "The values leave out spin–orbit coupling.", "The remaining notes are on the crystal's structure and ground state.", "r²SCAN can choose the wrong magnetic order in a metal."], "caution": "The crystal's structure or ground state is in some doubt; see the notes after the results.", "values": {"mean_charges_e": {"Gd": 1.75, "Bi": -1.72, "O": -1.42}, "charges_of_unlike_sites_e": {"Gd1": 1.62, "Gd2": 1.9, "Gd3": 1.62}, "mean_basin_volumes_Å3": {"Gd": 18.4, "Bi": 44.9, "O": 14.1}}, "structure": {"origin_choice": 2, "cell": {"a": 10.086, "c": 9.049}, "sites": [["Gd", "2c", 0.25, 0.25, 0.1768], ["Gd", "8g", 0.0239, 0.1673, 0.5022], ["Gd", "8g", 0.0445, 0.6449, 0.1617], ["Bi", "2c", 0.25, 0.25, 0.8172], ["Bi", "8g", 0.0549, 0.6545, 0.8013], ["O", "2c", 0.25, 0.25, 0.4349], ["O", "8g", 0.0237, 0.6294, 0.414]], "relaxed_in": "r²SCAN", "starting_structure": "a guess, made by putting other elements into another crystal's structure, and relaxing or resizing it with learned potentials"}, "ground_state": {"method": "r²SCAN", "program": "our DFT code", "energy_above_hull_meV_per_atom": 0, "magnetic_order": "antiferromagnetic", "kind_of_order_is_decided_in_this_method": false}, "notes_on_the_results": {"notes": ["The remaining notes are on the crystal's structure and ground state.", "The magnetic order is undecided, since the lowest states are too close to rank with confidence."]}, "run_times": {"this_property": ["Our DFT code, r²SCAN single point with Bader charges (38 atoms, 96 k-points, spin-polarised): 72 min on 16 vCPUs (AMD EPYC)."]}}